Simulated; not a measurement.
{"series": "Substitutional Ar at the 1/2⟨110⟩ edge dislocation in fcc elements", "what_changes": "the host", "about": "These values are gathered from the members' own records, and the series may have further members that aren't given here. A pair of members is compared in the methods that have both. The methods disagree on it if two put it in opposite orders, each by more than any stated margin, and it's otherwise too close to tell if one is within that margin. Signs are counted likewise. A percentage is null where the mean size is within the margin. Agreement between methods doesn't show that they're right.", "quantities": [{"quantity": "the binding energy at the best place found, in eV (positive for attraction)", "methods_and_checks": ["Plane-wave PAW DFT, on periodic arrays of dislocations 1 to 4 nm apart. PBEsol relaxed the structures, or RPBE those of Fe, Co and Ni, and the other methods are single points. This kind of calculation narrowly missed its check against measurements. r²SCAN gave 9 of 13 bindings within a factor of 1.5 (median error 18%), while H in Al, N in Fe, O in Ta and Ag in Al were 36 to 70% too weak. Differences between like cases had 13 of 16 signs right, but a median error of 53%, where 50% was allowed. That covers only the hosts Al, Fe, Ni, Cu, Ag, Ta and W."], "members": [{"member": "Al"}, {"member": "Ni"}, {"member": "Cu"}, {"member": "Rh"}, {"member": "Pd"}, {"member": "Ag", "PBEsol": 0.5}, {"member": "Ir", "note": "Its record lists doubts."}, {"member": "Pt", "r²SCAN": 2.0}, {"member": "Au"}]}]}